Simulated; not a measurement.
{"material": "amorphous Si₇₄Al₂₆ oxynitride with 35% N", "family": "silicate, aluminate and oxynitride glasses", "design": {"Al": 26, "Mg": 0, "Sr": 0, "La": 0, "Y": 0, "Sc": 0, "Ta": 0, "Ti": 0, "nitrogen": 35}, "nominal_atomic_percent": {"Si": 28.55, "Al": 10.03, "O": 39.92, "N": 21.49}, "method": "One small cell of this glass, which a learned potential quenched from the melt. r²SCAN in the DFT code relaxed the atoms without spin, in a cell whose volume the potential had set, and HSE06 was run on the result. A gap lies between a cell's highest filled and lowest empty levels at Γ, so tail and defect states count. The formation energy is from the elements' crystals and O₂ and N₂ molecules, with no correction. The quench is many orders of magnitude faster than any real melt's, and the glass has no hydrogen or pores, so a deposited film may be denser or lighter. This composition may crystallise, unmix or lose nitrogen when it is really melted.", "check_against_measurements": "None of these values has been checked against measurements.", "atoms_in_the_cell": {"Al": 8, "N": 18, "O": 33, "Si": 24}, "shows_crystalline_order": false, "formation_energy_ev_per_atom": -2.188, "r2scan_gap_ev": 2.787, "hse06_gap_ev": 3.733, "relaxation": {"converged": true, "steps": 5, "energy_change_ev": -0.138, "largest_force_left_ev_per_angstrom": 0.048}, "structure_from_the_learned_potential": {"cubic_cell_side_angstrom": 10.113, "positions_angstrom": {"Al": [[7.211, 5.036, 4.054], [0.332, 1.184, 2.472], [4.659, 4.174, 6.563], [0.325, 4.153, 3.419], [5.902, 1.604, 8.314], [6.622, 7.063, 6.445], [5.913, 8.267, 1.609], [1.053, 4.188, 6.365]], "N": [[0.112, 0.629, 8.672], [5.198, 7.877, 3.206], [0.576, 8.063, 7.74], [0.123, 7.827, 4.686], [2.224, 6.537, 9.734], [4.569, 8.278, 0.3], [8.801, 5.593, 3.026], [3.402, 5.726, 4.224], [3.525, 2.945, 2.629], [4.705, 0.902, 1.226], [6.504, 2.049, 2.658], [1.412, 4.6, 1.878], [8.75, 9.229, 6.767], [4.635, 0.452, 4.089], [1.252, 1.923, 1.07], [6.837, 2.079, 9.855], [5.19, 5.918, 6.295], [7.496, 5.022, 0.354]], "O": [[0.388, 2.605, 6.698], [7.941, 0.736, 4.639], [7.486, 3.479, 4.724], [3.859, 8.211, 5.396], [9.409, 2.469, 3.267], [2.832, 4.056, 7.15], [8.695, 8.771, 9.65], [9.262, 0.609, 1.105], [9.833, 6.378, 0.642], [5.033, 5.821, 9.332], [2.621, 6.679, 6.909], [2.441, 1.598, 7.979], [5.856, 5.309, 3.091], [9.3, 2.992, 9.728], [7.799, 6.368, 5.248], [4.783, 2.941, 7.92], [7.084, 4.201, 8.259], [3.899, 6.077, 1.573], [7.133, 6.887, 8.115], [9.27, 8.603, 2.368], [0.622, 5.3, 7.693], [4.426, 3.348, 5.069], [4.768, 0.337, 8.733], [3.016, 3.44, 9.899], [6.369, 8.81, 5.615], [1.104, 9.968, 3.241], [0.009, 5.068, 5.061], [1.733, 3.605, 4.563], [7.467, 7.456, 1.284], [6.961, 9.791, 1.304], [6.803, 1.028, 6.996], [1.082, 0.052, 6.146], [1.464, 7.388, 2.248]], "Si": [[1.282, 6.159, 1.105], [9.517, 9.183, 8.347], [8.406, 6.062, 1.362], [7.752, 3.509, 9.638], [8.484, 9.132, 1.079], [3.281, 3.921, 4.076], [10.104, 1.61, 10.069], [0.983, 1.25, 7.285], [4.351, 9.899, 0.031], [6.646, 5.638, 9.019], [9.308, 6.377, 4.546], [2.346, 3.233, 1.312], [7.467, 10.08, 6.021], [4.566, 6.274, 3.056], [6.403, 1.305, 1.153], [3.169, 2.98, 8.357], [4.937, 9.013, 4.469], [3.908, 6.689, 0.055], [0.223, 8.754, 6.16], [1.465, 6.613, 8.088], [0.601, 8.454, 3.123], [3.733, 6.623, 5.736], [7.755, 2.17, 3.848], [4.673, 1.59, 2.904]]}}, "structure_relaxed_by_dft": {"cubic_cell_side_angstrom": 10.113, "positions_angstrom": {"Al": [[7.199, 5.028, 4.072], [0.343, 1.179, 2.465], [4.639, 4.178, 6.557], [0.321, 4.176, 3.424], [5.9, 1.616, 8.299], [6.612, 7.061, 6.456], [5.906, 8.28, 1.64], [1.038, 4.191, 6.384]], "N": [[0.096, 0.629, 8.657], [5.205, 7.868, 3.233], [0.553, 8.042, 7.73], [0.128, 7.834, 4.682], [2.227, 6.529, 9.731], [4.545, 8.289, 0.32], [8.806, 5.577, 3.026], [3.397, 5.724, 4.215], [3.521, 2.943, 2.627], [4.729, 0.887, 1.244], [6.513, 2.067, 2.663], [1.396, 4.596, 1.858], [8.747, 9.247, 6.753], [4.654, 0.463, 4.103], [1.263, 1.915, 1.064], [6.848, 2.075, 9.84], [5.177, 5.925, 6.296], [7.515, 5.023, 0.339]], "O": [[0.382, 2.604, 6.712], [7.927, 0.74, 4.634], [7.507, 3.475, 4.746], [3.835, 8.223, 5.407], [9.406, 2.465, 3.255], [2.817, 4.056, 7.149], [8.69, 8.769, 9.64], [9.267, 0.606, 1.106], [9.825, 6.382, 0.644], [5.042, 5.84, 9.327], [2.599, 6.649, 6.892], [2.425, 1.604, 8.014], [5.857, 5.283, 3.092], [9.314, 2.994, 9.743], [7.798, 6.376, 5.246], [4.77, 2.942, 7.913], [7.077, 4.188, 8.26], [3.951, 6.074, 1.568], [7.142, 6.874, 8.113], [9.272, 8.589, 2.36], [0.6, 5.29, 7.724], [4.411, 3.346, 5.065], [4.781, 0.321, 8.719], [3.024, 3.451, 9.898], [6.355, 8.815, 5.636], [1.132, 9.956, 3.215], [0.019, 5.089, 5.064], [1.728, 3.599, 4.552], [7.465, 7.462, 1.27], [6.96, 9.789, 1.315], [6.803, 1.05, 6.979], [1.084, 0.051, 6.15], [1.462, 7.374, 2.251]], "Si": [[1.274, 6.155, 1.101], [9.512, 9.183, 8.338], [8.402, 6.06, 1.366], [7.772, 3.508, 9.627], [8.477, 9.122, 1.073], [3.275, 3.924, 4.072], [10.103, 1.593, 10.067], [0.987, 1.25, 7.284], [4.429, 9.9, 0.031], [6.652, 5.635, 9.015], [9.302, 6.384, 4.543], [2.349, 3.234, 1.303], [7.452, 10.089, 6.014], [4.578, 6.267, 3.072], [6.415, 1.336, 1.157], [3.16, 2.994, 8.353], [4.916, 9.02, 4.48], [3.913, 6.683, 0.061], [0.218, 8.757, 6.157], [1.461, 6.599, 8.078], [0.605, 8.453, 3.11], [3.72, 6.629, 5.724], [7.773, 2.176, 3.852], [4.684, 1.594, 2.921]]}}, "run_times": ["a learned potential's quench at 7 K/ps in LAMMPS, 4 melts to a run, 4 runs (399 to 402 atoms): 3,073 to 5,787 s each on 4 vCPUs (AMD EPYC, Intel Xeon).", "a learned potential's quench of 6 small cells in LAMMPS (83 atoms): 258 s on 4 vCPUs (AMD EPYC).", "r²SCAN relaxation, 6 runs (78 to 83 atoms): 13 to 26 s each on 16 vCPUs (AMD EPYC, Intel Xeon).", "r²SCAN single point, 6 runs (78 to 83 atoms): 6 to 13 s each on 16 vCPUs (AMD EPYC, Intel Xeon).", "HSE06 single point, 6 runs (78 to 83 atoms): 13 to 21 s each on 16 vCPUs (AMD EPYC, Intel Xeon)."]}